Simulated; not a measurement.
{"formula": "Ti6FeS2", "space_group": "P-62m", "property": "magnetic ordering temperature, exchange couplings and magnons", "method": {"name": "r²SCAN linear response, with a classical Monte Carlo", "program": "The DFT code and UppASD 6.0.2"}, "notes": ["The spins are turned slightly, with all the electrons free to relax, and the energy is mapped on E = −Σ J e·e over pairs of unit vectors, so a positive J favours parallel spins.", "The Curie–Weiss temperature is much rougher than an ordering temperature, and can have the wrong sign where couplings compete.", "A coupling's neighbours are the number of such pairs that an atom of its first site has, on average.", "An element's sites are numbered as they come in the structure.", "The remaining notes are on the crystal's structure and ground state.", "r²SCAN can give a metal moments that are too large, or that the real one lacks, and can choose the wrong order."], "caution": "Some of these results are doubtful; see the notes after them.", "values": {"curie_temperature_K": 178, "mean_field_temperature_K": 260, "curie_weiss_temperature_K": 260, "model_keeps_the_order": true, "magnon_bandwidth_meV": 204, "mean_spins_by_hirshfeld_partitioning_μB": {"Fe": 0.94}, "chief_couplings": [{"pair": "Fe–Fe", "distance_Å": 3.27, "neighbours": 2, "J_meV": 18.4}, {"pair": "Fe–Fe", "distance_Å": 6.55, "neighbours": 2, "J_meV": 7.0}, {"pair": "Fe–Fe", "distance_Å": 6.77, "neighbours": 6, "J_meV": 0.8}, {"pair": "Fe–Fe", "distance_Å": 7.52, "neighbours": 12, "J_meV": 0.18}, {"pair": "Fe–Fe", "distance_Å": 9.42, "neighbours": 12, "J_meV": 0.35}]}, "structure": {"cell": {"a": 6.768, "c": 3.273}, "sites": [["Ti", "3f", 0.4178, 0, 0], ["Ti", "3g", 0.7446, 0, 0.5], ["Fe", "1a", 0, 0, 0], ["S", "2d", "1/3", "2/3", 0.5]], "relaxed_in": "r²SCAN", "starting_structure": "a guess, made by putting other elements into a known structure and scaling its cell"}, "ground_state": {"method": "r²SCAN", "program": "dft", "energy_above_hull_meV_per_atom": 83, "magnetic_order": "ferromagnetic"}, "notes_on_the_results": {"notes": ["In this calculation it is a metal. The moment on Ti2 (0.26 μB) counts as induced, and not as a spin. Induced moments are by Hirshfeld's partitioning. The spins of Fe are given the atoms' own moments, by Hirshfeld's partitioning, since the DFT code's figure for the moment that turns with each is much smaller, or of the other sign. The magnons depend on that choice, and are rough.", "All of one atom's couplings add up to: Fe +67.2 meV. The model fades them out between 12 and 24 Å, and each sum is of the faded ones, though the chief couplings are given whole.", "In the model this order is stable against every small turn, so no spiral, canting or other order lies lower.", "Moments this small change their size as they turn, which the model leaves out, so the temperatures may be wrong by a factor of two or more.", "The magnons are from linear spin-wave theory without anisotropy, and the stiffness D of ħω = Dq² is 2390 meV Å², the geometric mean of three principal values that run from 1700 to 5000. That is an exchange stiffness A of 2.0 pJ/m. The stiffness is for the crystal's own net moment, which is 0.29 times the sum of the model's spins. With the two so far apart, neither stiffness is given as a value. The higher magnons would be broadened by the electrons' spin flips. The model holds these small moments at a fixed size, so its magnons may be far off.", "The response is on a k-mesh of 960 points, with a smearing of 0.1 eV.", "A metal's distant couplings converge slowly. In our test on 142 metals of up to 16 atoms, by the force theorem, a k-mesh 1.5 times as fine, with the couplings faded out by 36 Å, changed the mean-field temperature by a median 1%. It changed those stiffnesses and magnon speeds that we would give as values by a median 3%, and one in ten by over 14%, and it reversed the order's stability against small turns in 9 of the metals."]}, "run_times": {"this_property": ["r²SCAN single point (9 atoms, 128 k-points, spin-polarised, light settings): 13 s on 4 vCPUs (AMD EPYC).", "r²SCAN single point with exchange couplings (9 atoms, 960 k-points, spin-polarised): 17 min on 8 vCPUs (Intel Xeon).", "UppASD, classical Heisenberg Monte Carlo temperature scan with the model's ground state and spin waves (1 spin and 214 couplings per cell, supercells of some thousands of spins): 3.9 min on 2 vCPUs (AMD EPYC).", "Together these used 2.5 vCPU-hours."]}}